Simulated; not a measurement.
{"material": "R-3c IrF₃(11-20) on P4₂/mnm TiO₂(100)", "family": "junctions of semiconductors and insulators", "design": {"substrate": "TiO2", "film": "IrF3", "fit": 1}, "method": "One abrupt interface between two stoichiometric slabs in vacuum, at 0 K, with the film strained to the substrate. Indices are on the axes of each space group's standard setting. Each crystal was relaxed beforehand in r²SCAN+rVV10 in VASP. The learned potential PET-MAD ranked its faces and endings, and with D3 chose the arrangement, and but for magnetic metals and some other magnets set the film's thinning and inner displacements and each slab's far face, which DFT holds as they are. r²SCAN+rVV10 in our DFT code (PAW, 480 eV, dipole correction) relaxed up to 6 Å on each side of the interface, and the same atoms of each slab alone, for up to three pairs of endings. The values are those of the pair with the highest work of separation less the cost of its two cuts, which is the potential's less what the bare slabs gain in DFT. Band edges are those of the unstrained bulk crystals in HSE06, plus any spin–orbit shift from r²SCAN in VASP, lined up by the atoms' potentials in each slab's middle, and followed to the interface along any field there.", "check_against_measurements": {"summary": "The valence offsets were compared with published measurements on 103 pairs, whatever face was measured, and the conduction offsets on 40, many of them derived from measured gaps. They were 0.91 and 0.93 eV off (root mean square). Half of the valence offsets were within 0.38 eV, but 19 missed by over 1 eV, and the worst by 3.9 eV. Sorted afterwards, those with a face that is said to be made neutral by a partly filled plane, or with a warning of a field, did no better than predicting no change, and those with a gap of over 6 eV were about 1.2 eV off. The work and the dipole are unchecked. About a fifth of the library was added after this comparison: most of its magnets, ordered alloys and semimetals, every crystal of over 24 atoms, and those with Pr, Nd or a noble gas.", "properties": {"valence offset": {"bar": "missed, with a mean error in a change of 0.92 eV, against a bar of 0.35 and 1.76 for predicting no change", "least_change_taken_as_resolved": "0.95 eV"}, "conduction offset": {"bar": "missed, with a mean error in a change of 0.70 eV, against a bar of 0.35 and 1.42 for predicting no change", "least_change_taken_as_resolved": "0.95 eV"}}}, "known_limit": "Our DFT code often warns that a k-mesh, which is shifted off Γ, lacks the crystal's symmetry. For 107 bulk crystals with that warning, the HSE06 gaps were within 0.1 eV of VASP's. Its effect on the slabs is untested.", "warnings": ["Nothing tests how far the two crystals would react in time, or whether this interface could be grown. Other faces, endings or oxygen contents can give very different values."], "caution": "Some of these results are doubtful; see the notes after them.", "substrate": {"formula": "TiO2", "space_group": "P4_2/mnm", "lattice_lengths_A": [4.587, 4.587, 2.957], "face": "(100)", "cells_in_the_ending": 1, "outer_planes_before_relaxing": "O, Ti at 0.9 Å, O at 1.8 Å, O at 2.3 Å", "on_the_relaxed_bare_face": "each element's outermost atom lies at a depth of 0.0 Å for O and 1.0 Å for Ti", "hse06_gap_eV": 3.37, "r2scan_rvv10_gap_without_spin_orbit_coupling_eV": 2.21, "spin_orbit_coupling_included": false, "bare_ionisation_energy_eV": 8.38, "bare_electron_affinity_eV": 5.0}, "film": {"formula": "IrF3", "space_group": "R-3c", "lattice_lengths_A": [4.888, 4.888, 13.604], "face": "(11-20)", "cells_in_the_ending": 1, "outer_planes_before_relaxing": "F₃, Ir₂ at 0.9 Å, F₃ at 1.7 Å, F₃ at 2.5 Å", "on_the_relaxed_bare_face": "each element's outermost atom lies at a depth of 0.0 Å for F and 1.1 Å for Ir", "note": "The lattice lengths are the unstrained crystal's, and the bare levels the strained film's.", "hse06_gap_eV": 3.23, "r2scan_rvv10_gap_without_spin_orbit_coupling_eV": 1.74, "spin_orbit_coupling_included": true, "bare_ionisation_energy_eV": 7.94, "bare_electron_affinity_eV": 4.71}, "fit": "1 cell of IrF₃(11-20) on 3 of TiO₂(100), with [1-10-1] along [01-1], in 40.7 Å² and 136 atoms; the film is strained by +4.8% and +1.2% in the plane and −2.1% along its normal", "values": {"valence_offset_eV": 1.47, "conduction_offset_eV": 1.33, "work_of_separation_J_per_m2": 2.66, "shortest_distance_across_A": 1.98, "interface_dipole_eV": 1.03, "alignment": "staggered (type II), with the lower conduction edge in TiO₂ and the higher valence edge in IrF₃"}, "standard_errors": {}, "definitions": {"valence_offset_eV": "The film's valence edge less the substrate's.", "conduction_offset_eV": "The film's conduction edge less the substrate's.", "work_of_separation_J_per_m2": "The energy to part the interface into two relaxed slabs, with the film still strained.", "shortest_distance_across_A": "The shortest distance between an atom of the substrate and one of the film.", "interface_dipole_eV": "How far joining raises the film's levels against the substrate's, from where a common vacuum level puts them."}, "search": ["the learned potential PET-MAD, with D3's dispersion, relaxed 32 placings of 3 pairs of endings, and has a work of separation of 2.67 J/m² for this one", "TiO₂ ends, before relaxing and in one cell of its face, in O, Ti at 0.9 Å, O at 1.8 Å, O at 2.3 Å", "IrF₃ ends, before relaxing and in one cell of its face, in F₃, Ir₂ at 0.9 Å, F₃ at 1.7 Å, F₃ at 2.5 Å"], "other_endings": ["in the same DFT with IrF₃ ending in F, F₂ at 0.8 Å, Ir₂ at 1.7 Å, F₃ at 2.5 Å (the cut goes through a plane of F₃, and leaves it partly filled, with F), which ranks 0.14 J/m² behind: valence offset +1.46 eV, conduction offset +1.31 eV, dipole +1.09 eV and work of separation 2.58 J/m², with a bare ionisation energy of 8.02 eV for IrF₃ and Ir–O nearest across (its joined cell's furthest atom, of O, moved 2.84 Å; less sure, for next to no gap in the joined cell, states deep in a bare slab's gap, a rearranged joined cell and the start of a reaction or of mixing)", "in the same DFT with IrF₃ ending in F₂, F at 0.8 Å, Ir₂ at 1.7 Å, F₃ at 2.5 Å (the cut goes through a plane of F₃, and leaves it partly filled, with F₂), which ranks 1.20 J/m² behind: valence offset +1.25 eV, conduction offset +1.11 eV, dipole +1.66 eV and work of separation 1.54 J/m², with a bare ionisation energy of 8.78 eV for IrF₃ and F–Ti nearest across (its joined cell's furthest atom, of O, moved 0.93 Å; less sure, for states deep in a bare slab's gap)"], "bonding": "shortest distance across 1.98 Å (Ir–O, the film's atom first); contacts within 1.17 times their covalent radii and 0.7 Å of both atoms' shortest: Ir–O 4.9 per nm² at 1.98 Å, F–Ti 7.4 per nm² at 2.00–2.34 Å", "structure": {"cell_A": [[2.957, 4.587, 0.0], [-5.915, 4.587, 0.0], [0.0, 0.0, 51.2]], "symbols": "O Ti O O Ti O O Ti O O Ti O O Ti O O Ti O O Ti O O Ti O O Ti O O Ti O O Ti O O Ti O O Ti O O Ti O O Ti O O Ti O O Ti O O Ti O O Ti O O Ti O O Ti O O Ti O O Ti O O Ti O F F F Ir Ir F F F F F F Ir Ir F F F F F F Ir Ir F F F F F F Ir Ir F F F F F F Ir Ir F F F F F F Ir Ir F F F F F F Ir Ir F F F F F F Ir Ir F F F", "substrate_atoms": 72, "positions_from_the_learned_potential_A": [[-2.96, 6.3, 6.82], [-1.48, 6.8, 7.79], [-2.95, 8.0, 8.57], [-1.48, 5.59, 9.16], [-2.97, 4.55, 10.03], [-4.44, 3.74, 10.93], [-2.96, 6.04, 11.44], [-1.48, 6.88, 12.35], [-2.96, 7.78, 13.25], [-1.48, 5.49, 13.74], [-2.96, 4.59, 14.64], [-4.44, 3.69, 15.54], [-2.96, 5.98, 16.04], [-1.48, 6.88, 16.94], [-2.96, 7.78, 17.83], [-1.48, 5.49, 18.33], [-2.96, 4.59, 19.23], [-4.43, 3.72, 20.13], [-2.97, 6.02, 20.66], [-1.52, 6.88, 21.52], [-2.94, 7.88, 22.42], [-1.49, 5.62, 22.97], [-2.99, 4.46, 23.72], [-4.43, 3.81, 24.67], [-0.0, 1.71, 6.82], [-4.44, 6.8, 7.79], [0.0, 3.41, 8.57], [-4.44, 5.59, 9.16], [-2.97, 9.14, 10.03], [1.48, 3.74, 10.93], [0.0, 1.45, 11.44], [1.48, 2.29, 12.35], [-0.0, 3.19, 13.25], [-4.44, 5.49, 13.74], [0.0, 0.0, 14.64], [1.48, 3.69, 15.54], [-0.0, 1.4, 16.04], [1.48, 2.29, 16.94], [-0.0, 3.19, 17.83], [-4.44, 5.49, 18.33], [0.0, 0.0, 19.23], [1.48, 3.73, 20.14], [0.02, 1.43, 20.66], [1.5, 2.35, 21.6], [-0.02, 3.28, 22.42], [-4.42, 5.64, 23.0], [-5.84, 4.58, 23.93], [1.47, 3.78, 24.74], [-0.0, 6.3, 6.82], [-1.48, 2.21, 7.79], [-2.95, 3.41, 8.57], [1.48, 5.59, 9.16], [-0.01, 4.55, 10.03], [-1.48, 3.74, 10.93], [0.0, 6.04, 11.44], [-1.48, 2.29, 12.35], [-2.96, 3.19, 13.25], [1.48, 5.49, 13.74], [-0.0, 4.59, 14.64], [-1.48, 3.69, 15.54], [0.0, 5.98, 16.04], [-1.48, 2.29, 16.94], [-2.96, 3.19, 17.83], [1.48, 5.49, 18.33], [-0.0, 4.59, 19.23], [-1.48, 3.71, 20.14], [-0.0, 6.01, 20.65], [-1.46, 2.24, 21.46], [-2.95, 3.25, 22.39], [1.46, 5.62, 22.99], [0.03, 4.65, 23.69], [-1.5, 3.82, 24.74], [-4.48, 3.7, 44.07], [-1.67, 3.32, 44.38], [1.56, 4.1, 44.36], [-0.04, 0.26, 43.26], [-3.0, 2.56, 43.26], [-1.54, 6.02, 42.42], [-4.44, 5.97, 42.43], [-1.51, 1.42, 42.48], [-0.03, 3.7, 41.61], [-2.99, 8.33, 41.62], [-3.0, 3.67, 41.61], [-1.52, 4.83, 40.82], [1.46, 2.57, 40.82], [0.01, 1.41, 40.04], [-0.07, 5.98, 40.04], [-2.99, 5.99, 40.03], [-4.46, 3.7, 39.18], [-1.51, 3.67, 39.17], [1.46, 3.73, 39.17], [-0.03, 0.25, 38.4], [-2.98, 2.55, 38.4], [-1.5, 6.0, 37.65], [-4.46, 5.98, 37.64], [-1.51, 1.4, 37.61], [-0.03, 3.69, 36.79], [-2.98, 8.27, 36.76], [-2.99, 3.71, 36.76], [-1.5, 4.84, 36.0], [1.45, 2.55, 36.0], [-0.02, 1.41, 35.25], [-0.02, 5.98, 35.25], [-2.99, 5.99, 35.22], [-4.46, 3.69, 34.4], [-1.51, 3.68, 34.37], [1.45, 3.71, 34.37], [-0.03, 0.25, 33.61], [-2.98, 2.55, 33.61], [-1.5, 6.0, 32.86], [-4.46, 5.98, 32.86], [-1.51, 1.4, 32.82], [-0.03, 3.69, 32.0], [-2.98, 8.27, 31.97], [-2.99, 3.71, 31.98], [-1.5, 4.84, 31.22], [1.45, 2.55, 31.22], [-0.01, 1.41, 30.43], [-0.04, 5.99, 30.46], [-2.98, 5.99, 30.44], [-4.47, 3.72, 29.58], [-1.5, 3.69, 29.58], [1.45, 3.7, 29.58], [-0.05, 0.25, 28.78], [-2.99, 2.57, 28.82], [-1.5, 6.02, 28.09], [-4.53, 5.96, 27.96], [-1.54, 1.4, 28.01], [-0.06, 3.67, 27.16], [-3.07, 8.26, 27.15], [-2.97, 3.75, 27.21], [-1.49, 4.86, 26.41], [1.4, 2.57, 26.3], [0.05, 1.44, 25.33], [-0.12, 5.88, 25.38], [-2.97, 6.02, 25.53]], "relaxed_positions_A": [[-2.96, 6.3, 6.82], [-1.48, 6.8, 7.79], [-2.95, 8.0, 8.57], [-1.48, 5.59, 9.16], [-2.97, 4.55, 10.03], [-4.44, 3.74, 10.93], [-2.96, 6.04, 11.44], [-1.48, 6.88, 12.35], [-2.96, 7.78, 13.25], [-1.48, 5.49, 13.74], [-2.96, 4.59, 14.64], [-4.44, 3.69, 15.54], [-2.96, 5.98, 16.04], [-1.48, 6.88, 16.94], [-2.96, 7.78, 17.83], [-1.48, 5.49, 18.33], [-2.96, 4.59, 19.23], [-4.43, 3.71, 20.12], [-2.97, 6.01, 20.64], [-1.52, 6.87, 21.52], [-2.94, 7.87, 22.41], [-1.49, 5.6, 22.95], [-2.97, 4.45, 23.73], [-4.42, 3.78, 24.67], [-0.0, 1.71, 6.82], [-4.44, 6.8, 7.79], [0.0, 3.41, 8.57], [-4.44, 5.59, 9.16], [-2.97, 9.14, 10.03], [1.48, 3.74, 10.93], [0.0, 1.45, 11.44], [1.48, 2.29, 12.35], [0.0, 3.19, 13.25], [-4.44, 5.49, 13.74], [0.0, 0.0, 14.64], [1.48, 3.69, 15.54], [0.0, 1.4, 16.04], [1.48, 2.29, 16.94], [0.0, 3.19, 17.83], [-4.44, 5.49, 18.33], [0.0, 0.0, 19.23], [1.48, 3.72, 20.13], [0.02, 1.42, 20.65], [1.5, 2.33, 21.6], [-0.02, 3.27, 22.4], [-4.42, 5.62, 22.99], [-5.84, 4.56, 23.94], [1.47, 3.76, 24.71], [-0.0, 6.3, 6.82], [-1.48, 2.21, 7.79], [-2.95, 3.41, 8.57], [1.48, 5.59, 9.16], [-0.01, 4.55, 10.03], [-1.48, 3.74, 10.93], [0.0, 6.04, 11.44], [-1.48, 2.29, 12.35], [-2.96, 3.19, 13.25], [1.48, 5.49, 13.74], [0.0, 4.59, 14.64], [-1.48, 3.69, 15.54], [0.0, 5.98, 16.04], [-1.48, 2.29, 16.94], [-2.96, 3.19, 17.83], [1.48, 5.49, 18.33], [0.0, 4.59, 19.23], [-1.48, 3.7, 20.12], [-0.0, 6.0, 20.63], [-1.45, 2.24, 21.48], [-2.95, 3.25, 22.39], [1.47, 5.6, 22.97], [0.03, 4.63, 23.71], [-1.48, 3.79, 24.71], [-4.49, 3.68, 44.01], [-1.68, 3.3, 44.32], [1.55, 4.07, 44.3], [-0.05, 0.24, 43.19], [-3.01, 2.54, 43.19], [-1.55, 6.0, 42.35], [-4.45, 5.94, 42.36], [-1.52, 1.4, 42.42], [-0.04, 3.68, 41.55], [-3.0, 8.31, 41.55], [-3.01, 3.64, 41.55], [-1.53, 4.81, 40.75], [1.45, 2.55, 40.76], [0.0, 1.39, 39.98], [-0.07, 5.95, 39.98], [-3.0, 5.97, 39.97], [-4.47, 3.68, 39.12], [-1.52, 3.64, 39.11], [1.45, 3.7, 39.11], [-0.04, 0.23, 38.33], [-2.99, 2.52, 38.33], [-1.51, 5.97, 37.58], [-4.47, 5.95, 37.58], [-1.52, 1.38, 37.54], [-0.04, 3.67, 36.72], [-2.99, 8.24, 36.69], [-3.0, 3.69, 36.7], [-1.51, 4.82, 35.94], [1.44, 2.52, 35.94], [-0.03, 1.39, 35.19], [-0.03, 5.95, 35.18], [-3.0, 5.97, 35.15], [-4.47, 3.67, 34.33], [-1.52, 3.66, 34.3], [1.44, 3.69, 34.3], [-0.04, 0.23, 33.54], [-2.99, 2.52, 33.55], [-1.51, 5.97, 32.79], [-4.47, 5.95, 32.79], [-1.52, 1.38, 32.76], [-0.04, 3.67, 31.94], [-2.99, 8.24, 31.91], [-3.0, 3.69, 31.91], [-1.51, 4.82, 31.15], [1.44, 2.52, 31.15], [-0.03, 1.39, 30.38], [-0.03, 5.95, 30.4], [-2.99, 5.97, 30.37], [-4.48, 3.7, 29.55], [-1.5, 3.67, 29.51], [1.44, 3.69, 29.52], [-0.05, 0.24, 28.74], [-3.0, 2.54, 28.78], [-1.52, 5.99, 28.07], [-4.52, 5.95, 27.93], [-1.54, 1.38, 27.97], [-0.05, 3.66, 27.14], [-3.06, 8.24, 27.11], [-2.99, 3.74, 27.18], [-1.49, 4.84, 26.39], [1.4, 2.55, 26.27], [0.03, 1.4, 25.34], [-0.11, 5.85, 25.35], [-2.97, 5.99, 25.5]], "largest_force_eV_per_A": 0.049}, "notes_on_the_results": {"warnings": ["Alone, the slab of IrF₃ has states deep in its gap, as a face that isn't fully reconstructed does. Its bare levels, the dipole and the work may therefore be far from a real surface's, and so may the line-up where the crystals hardly bond."]}, "run_times": ["structure search with the learned potential PET-MAD and D3 (136 atoms): 424 s on 16 vCPUs (AMD EPYC).", "r²SCAN+rVV10 potentials and edges of a bulk crystal in our DFT code, 2 runs (6 to 8 atoms): 4 to 5 s each on 16 vCPUs (AMD EPYC).", "HSE06 band edges of a bulk crystal in our DFT code, 2 runs (6 to 8 atoms): 6 to 9 s each on 16 vCPUs (AMD EPYC).", "r²SCAN+rVV10 relaxation of a slab in our DFT code, 7 runs (64 to 136 atoms): 57 to 594 s each on 16 vCPUs (AMD EPYC).", "r²SCAN+rVV10 single point of a slab in our DFT code, 7 runs (64 to 136 atoms): 27 to 246 s each on 16 vCPUs (AMD EPYC)."]}